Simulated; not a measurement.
{"formula": "SrAg3Al2", "space_group": "Pnma", "property": "orbital make-up of the electronic states", "method": {"name": "r²SCAN, with Löwdin's projections of the states", "program": "our DFT code", "known_error": "In our tests on 61 crystals, our DFT code and VASP agreed within 0.05 eV on a centre and 1 point on a share nine times in ten, but another choice of orbitals often changes a share by 10 to 60% of itself, and typically moves a centre by 0.1 eV, or by 0.3 for an early metal's d and 0.7 for a metal's p."}, "notes": ["Our DFT code projects the states on free atoms' orbitals, made orthogonal by Löwdin's method, and our own script averages over energy, so counts and shares are approximate.", "A shell's centre is the mean energy of the middle 80% of its filled states, over all its element's atoms, and its marks are the means around their 10% and 90% points. Its count includes its share of the bonds, so a formally empty shell has one too.", "Energies are from the Fermi level, and states are counted down to −12 eV, or −17 for Al 3p. A shell may have gaps between its marks, so its centre is a mean and needn't be a level. Weight in a distant band can pull a mark far out, and the centre too.", "Densities of states are of both spins, and are converged to about 5%, except beside narrow peaks and in dips. Those at the Fermi level are averaged over about 0.1 eV, so beside a steep edge they take in its tail.", "The rest of the states lies in shells that aren't named, such as most elements' outer s, or in no orbital, as between the atoms. Most metals' empty p shells aren't projected on, so their neighbours' counts and shares take in part of that weight.", "The empty d shell of Sr is projected on for the shares, and not for the counts.", "The d shell of Sr is wide enough to take in part of the neighbours' states, so its weight at the Fermi level can be too high."], "structure": {"cell": {"a": 13.54, "b": 5.477, "c": 6.958}, "sites": [["Sr", "4c", 0.0921, 0.25, 0.159], ["Ag", "4c", 0.2778, 0.25, 0.8577], ["Ag", "4c", 0.2935, 0.25, 0.4533], ["Ag", "4c", 0.4839, 0.25, 0.9168], ["Al", "8d", 0.1449, 0.0004, 0.6529]], "relaxed_in": "r²SCAN", "starting_structure": "a guess, made by putting other elements into another crystal's structure, and relaxing or resizing it with learned potentials"}, "values": {"filled_shells": {"Ag 4d": {"electrons_per_atom": 9.8, "centre_eV": -5.44, "lower_mark_eV": -6.4, "upper_mark_eV": -4.4}, "Al 3p": {"electrons_per_atom": 2.8, "centre_eV": -2.99, "lower_mark_eV": -6.7, "upper_mark_eV": -0.5}}, "states_at_the_fermi_level_per_eV_per_atom": 0.43, "mean_states_per_eV_per_atom_in_ranges_from_the_fermi_level": {"−1.5 to 0 eV": 0.35, "−0.3 to 0 eV": 0.39, "0 to 0.3 eV": 0.41, "0 to 1.5 eV": 0.3}, "shares_at_the_fermi_level_percent": {"Al 3p": 39, "Sr 4d": 26, "Ag 4d": 7, "the rest": 28}, "states_at_the_fermi_level_per_eV_per_atom_of_its_element": {"Sr 4d": 0.67, "Ag 4d": 0.056, "Al 3p": 0.5}}, "ground_state": {"method": "r²SCAN", "program": "our DFT code", "energy_above_hull_meV_per_atom": 1, "magnetic_order": "none"}, "notes_on_the_results": {"notes": ["Within 1.5 eV of the Fermi level the density of states, per eV and atom and averaged over about 0.1 eV, is highest (0.45) at −0.95 eV. Within 1.5 eV of the Fermi level it is lowest (0.17) at +1.00 eV."]}, "run_times": {"this_property": ["Our DFT code, r²SCAN single point with density of states, 2 runs (24 atoms, 105 k-points, 600-point k-mesh for the density of states): 2.8 to 3.1 min each on 16 vCPUs (Intel Xeon).", "Of these, the runs added for the analysis of the shells (methods run: r²SCAN) used 45 vCPU-minutes.", "Of these, the runs added for the analysis of the Fermi level (methods run: r²SCAN) used 50 vCPU-minutes.", "A calculation may also rest on runs that weren't added for it."]}}